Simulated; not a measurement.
{"material": "I-42m Cu₂ZnGeSe₄(101) on F-43m CdSe(110)", "family": "junctions of semiconductors and insulators", "design": {"substrate": "CdSe F-43m", "film": "Cu2ZnGeSe4", "fit": 1}, "method": "One abrupt interface between two stoichiometric slabs in vacuum, at 0 K, with the film strained to the substrate. Indices are on the axes of each space group's standard setting. Each crystal was relaxed beforehand in r²SCAN+rVV10 in VASP. The learned potential PET-MAD ranked its faces and endings, and with D3 chose the arrangement, and but for magnetic metals and some other magnets set the film's thinning and inner displacements and each slab's far face, which DFT holds as they are. r²SCAN+rVV10 in our DFT code (PAW, 480 eV, dipole correction) relaxed up to 6 Å on each side of the interface, and the same atoms of each slab alone, for up to three pairs of endings. The values are those of the pair with the highest work of separation less the cost of its two cuts, which is the potential's less what the bare slabs gain in DFT. Band edges are those of the unstrained bulk crystals in HSE06, plus any spin–orbit shift from r²SCAN in VASP, lined up by the atoms' potentials in each slab's middle, and followed to the interface along any field there.", "check_against_measurements": {"summary": "The valence offsets were compared with published measurements on 103 pairs, whatever face was measured, and the conduction offsets on 40, many of them derived from measured gaps. They were 0.91 and 0.93 eV off (root mean square). Half of the valence offsets were within 0.38 eV, but 19 missed by over 1 eV, and the worst by 3.9 eV. Sorted afterwards, those with a face that is said to be made neutral by a partly filled plane, or with a warning of a field, did no better than predicting no change, and those with a gap of over 6 eV were about 1.2 eV off. The work and the dipole are unchecked. About a fifth of the library was added after this comparison: most of its magnets, ordered alloys and semimetals, every crystal of over 24 atoms, and those with Pr, Nd or a noble gas.", "properties": {"valence offset": {"bar": "missed, with a mean error in a change of 0.92 eV, against a bar of 0.35 and 1.76 for predicting no change", "least_change_taken_as_resolved": "0.95 eV"}, "conduction offset": {"bar": "missed, with a mean error in a change of 0.70 eV, against a bar of 0.35 and 1.42 for predicting no change", "least_change_taken_as_resolved": "0.95 eV"}}}, "known_limit": "Our DFT code often warns that a k-mesh, which is shifted off Γ, lacks the crystal's symmetry. For 107 bulk crystals with that warning, the HSE06 gaps were within 0.1 eV of VASP's. Its effect on the slabs is untested.", "warnings": ["Nothing tests how far the two crystals would react in time, or whether this interface could be grown. Other faces, endings or oxygen contents can give very different values."], "caution": "Some of these results are doubtful; see the notes after them.", "substrate": {"formula": "CdSe", "space_group": "F-43m", "lattice_lengths_A": [6.111, 6.111, 6.111], "face": "(110)", "cells_in_the_ending": 1, "outer_planes_before_relaxing": "CdSe, CdSe at 2.2 Å", "on_the_relaxed_bare_face": "each element's outermost atom lies at a depth of 0.0 Å for Se and 0.7 Å for Cd", "hse06_gap_eV": 1.39, "r2scan_rvv10_gap_without_spin_orbit_coupling_eV": 1.01, "spin_orbit_coupling_included": true, "bare_ionisation_energy_eV": 6.19, "bare_electron_affinity_eV": 4.8}, "film": {"formula": "Cu2ZnGeSe4", "space_group": "I-42m", "lattice_lengths_A": [5.562, 5.562, 11.136], "face": "(101)", "cells_in_the_ending": 1, "outer_planes_before_relaxing": "Cu, Se at 0.6 Å, Zn at 1.2 Å, Se at 1.9 Å", "on_the_relaxed_bare_face": "each element's outermost atom lies at a depth of 0.0 Å for Se, 0.8 Å for Cu, 1.5 Å for Zn and 3.6 Å for Ge", "note": "The lattice lengths are the unstrained crystal's, and the bare levels the strained film's.", "hse06_gap_eV": 0.8, "r2scan_rvv10_gap_without_spin_orbit_coupling_eV": 0.11, "spin_orbit_coupling_included": true, "bare_ionisation_energy_eV": 5.72, "bare_electron_affinity_eV": 4.93}, "fit": "3 cells of Cu₂ZnGeSe₄(101) on 4 of CdSe(110), with [1-3-1] along [1-1-1], in 105.6 Å² and 208 atoms; the film is strained by +3.6% and −1.8% in the plane and −1.1% along its normal", "values": {"valence_offset_eV": 0.71, "conduction_offset_eV": 0.12, "work_of_separation_J_per_m2": 0.69, "shortest_distance_across_A": 2.31, "interface_dipole_eV": 0.25, "alignment": "between types I and II, as the two conduction edges are nearly level"}, "standard_errors": {"valence_offset_eV": 0.2, "conduction_offset_eV": 0.2, "interface_dipole_eV": 0.2}, "definitions": {"valence_offset_eV": "The film's valence edge less the substrate's.", "conduction_offset_eV": "The film's conduction edge less the substrate's.", "work_of_separation_J_per_m2": "The energy to part the interface into two relaxed slabs, with the film still strained.", "shortest_distance_across_A": "The shortest distance between an atom of the substrate and one of the film.", "interface_dipole_eV": "How far joining raises the film's levels against the substrate's, from where a common vacuum level puts them.", "standard_errors": "Rough allowances for tied endings, a field in a slab, charge in r²SCAN's bands or a semimetal's gap on the k-mesh. They aren't statistical, and leave out the method's own error."}, "search": ["the learned potential PET-MAD, with D3's dispersion, relaxed 32 placings of 2 pairs of endings, and has a work of separation of 0.71 J/m² for this one", "CdSe ends, before relaxing and in one cell of its face, in CdSe, CdSe at 2.2 Å", "Cu₂ZnGeSe₄ ends, before relaxing and in one cell of its face, in Cu, Se at 0.6 Å, Zn at 1.2 Å, Se at 1.9 Å"], "other_endings": ["in the same DFT with Cu₂ZnGeSe₄ ending in Se, Ge at 0.6 Å, Se at 1.2 Å, Cu at 1.8 Å, which ranks 0.07 J/m² behind: valence offset +0.83 eV, conduction offset +0.24 eV, dipole +0.40 eV and work of separation 0.62 J/m², with a bare ionisation energy of 5.75 eV for Cu₂ZnGeSe₄ and Ge–Se nearest across (its joined cell's furthest atom, of Cd, moved 0.91 Å; less sure, for charge in r²SCAN's own bands)"], "bonding": "shortest distance across 2.31 Å (Cu–Se, the film's atom first); contacts within 1.17 times their covalent radii and 0.7 Å of both atoms' shortest: Cu–Se 2.8 per nm² at 2.31–2.36 Å, Se–Cd 3.8 per nm² at 2.61–2.95 Å, Zn–Se 1.9 per nm² at 2.61–2.82 Å", "structure": {"cell_A": [[8.642, 6.111, 0.0], [-8.642, 6.111, 0.0], [0.0, 0.0, 60.48]], "symbols": "Cd Se Cd Se Cd Se Cd Se Cd Se Cd Se Cd Se Cd Se Cd Se Cd Se Cd Se Cd Se Cd Se Cd Se Cd Se Cd Se Cd Se Cd Se Cd Se Cd Se Cd Se Cd Se Cd Se Cd Se Cd Se Cd Se Cd Se Cd Se Cd Se Cd Se Cd Se Cd Se Cd Se Cd Se Cd Se Cd Se Cd Se Cd Se Cd Se Cd Se Cd Se Cd Se Cd Se Cd Se Se Ge Se Cu Se Zn Se Cu Se Ge Se Cu Se Zn Se Cu Se Ge Se Cu Se Zn Se Cu Se Ge Se Cu Se Zn Se Cu Se Ge Se Cu Se Zn Se Cu Se Ge Se Cu Se Zn Se Cu Se Ge Se Cu Se Zn Se Cu Se Ge Se Cu Se Zn Se Cu Se Ge Se Cu Se Zn Se Cu Se Ge Se Cu Se Zn Se Cu Se Ge Se Cu Se Zn Se Cu Se Ge Se Cu Se Zn Se Cu Se Ge Se Cu Se Zn Se Cu Se Ge Se Cu Se Zn Se Cu Se Ge Se Cu Se Zn Se Cu", "substrate_atoms": 88, "positions_from_the_learned_potential_A": [[-4.32, 6.59, 7.46], [-2.15, 7.8, 6.73], [-2.16, 9.18, 8.95], [4.32, 4.6, 9.12], [-4.32, 6.15, 11.28], [-2.16, 7.68, 11.19], [-2.16, 9.17, 13.38], [4.32, 4.58, 13.38], [-4.32, 6.11, 15.54], [-2.16, 7.64, 15.54], [-2.16, 9.17, 17.7], [4.32, 4.58, 17.7], [-4.32, 6.11, 19.86], [-2.16, 7.64, 19.86], [-2.16, 9.17, 22.02], [4.32, 4.58, 22.02], [-4.3, 6.26, 24.05], [-2.1, 7.69, 24.24], [-2.12, 9.13, 26.49], [4.28, 4.48, 26.47], [-4.24, 6.09, 28.41], [-2.0, 7.61, 28.69], [0.0, 0.48, 7.46], [2.17, 1.69, 6.73], [2.17, 3.07, 8.95], [0.0, 4.6, 9.12], [0.01, 0.04, 11.28], [2.16, 1.57, 11.19], [2.16, 3.06, 13.38], [-0.0, 4.58, 13.38], [0.0, 0.0, 15.54], [-6.48, 7.64, 15.54], [2.16, 3.06, 17.7], [-0.0, 4.58, 17.7], [-0.0, 0.0, 19.86], [2.16, 1.53, 19.86], [2.16, 3.06, 22.02], [0.0, 4.58, 22.02], [-0.03, 0.15, 24.04], [2.15, 1.61, 24.26], [2.12, 2.92, 26.59], [0.01, 4.51, 26.43], [8.31, 6.07, 28.23], [-6.54, 7.42, 28.8], [0.0, 6.59, 7.46], [2.17, 7.8, 6.73], [2.17, 9.18, 8.95], [0.0, 10.71, 9.12], [0.01, 6.15, 11.28], [2.16, 7.68, 11.19], [2.16, 9.17, 13.38], [0.0, 10.69, 13.38], [0.0, 6.11, 15.54], [2.16, 7.64, 15.54], [2.16, 9.17, 17.7], [0.0, 10.69, 17.7], [-0.0, 6.11, 19.86], [2.16, 7.64, 19.86], [2.16, 9.17, 22.02], [0.0, 10.69, 22.02], [-0.01, 6.05, 24.23], [2.18, 7.55, 24.11], [2.17, 9.38, 25.99], [-0.06, 10.74, 26.12], [0.26, 6.31, 28.33], [2.14, 8.12, 28.25], [4.33, 6.59, 7.46], [-2.15, 1.69, 6.73], [-2.16, 3.07, 8.95], [-4.32, 4.6, 9.12], [4.33, 6.15, 11.28], [-2.16, 1.57, 11.19], [-2.16, 3.06, 13.38], [-4.32, 4.58, 13.38], [4.32, 6.11, 15.54], [6.48, 7.64, 15.54], [-2.16, 3.06, 17.7], [-4.32, 4.58, 17.7], [4.32, 6.11, 19.86], [-2.16, 1.53, 19.86], [-2.16, 3.06, 22.02], [-4.32, 4.58, 22.02], [4.33, 6.0, 24.25], [6.4, 7.66, 24.18], [-2.25, 3.11, 26.32], [-4.31, 4.73, 26.19], [4.03, 6.28, 28.37], [6.26, 7.65, 28.42], [-0.27, 7.65, 53.75], [-5.28, 5.85, 52.65], [2.27, 9.9, 52.81], [3.78, 8.17, 52.12], [-3.31, 6.24, 51.43], [0.9, 10.34, 50.8], [-0.63, 8.53, 50.17], [-4.84, 6.76, 49.63], [-6.28, 4.98, 48.91], [3.76, 9.23, 48.33], [2.35, 7.36, 47.76], [-7.76, 5.56, 47.1], [-3.47, 3.78, 46.49], [0.88, 8.01, 45.87], [-6.36, 6.12, 45.26], [-4.88, 4.35, 44.64], [2.35, 8.66, 43.98], [0.88, 0.68, 43.41], [-3.41, 4.92, 42.84], [0.88, 9.23, 42.18], [-0.59, 7.46, 41.57], [-4.88, 5.57, 40.95], [2.28, 9.79, 40.34], [3.77, 8.02, 39.72], [-3.41, 6.22, 39.06], [0.88, 10.46, 38.49], [-0.53, 8.59, 37.92], [-4.88, 6.79, 37.26], [-6.36, 5.02, 36.65], [3.76, 9.24, 36.03], [2.28, 7.35, 35.42], [-7.75, 5.59, 34.78], [-0.58, 9.92, 34.14], [0.82, 8.06, 33.64], [-6.24, 6.18, 33.02], [-4.81, 4.37, 32.47], [2.35, 8.67, 31.95], [-2.25, 6.81, 31.13], [-3.49, 4.83, 30.57], [1.19, 9.27, 30.01], [5.49, 7.65, 53.75], [0.48, 5.85, 52.65], [-0.61, 3.79, 52.81], [0.9, 2.06, 52.12], [2.45, 6.24, 51.43], [-1.98, 4.23, 50.8], [5.13, 8.53, 50.17], [0.93, 6.76, 49.63], [-0.52, 4.98, 48.91], [0.88, 3.12, 48.33], [-0.53, 1.25, 47.76], [-2.0, 5.56, 47.1], [2.29, 3.78, 46.49], [-2.0, 1.9, 45.87], [-0.6, 6.12, 45.26], [0.89, 4.35, 44.64], [-0.53, 2.55, 43.98], [-2.0, 6.79, 43.41], [2.35, 4.92, 42.84], [-2.0, 3.12, 42.18], [5.17, 7.46, 41.57], [0.88, 5.57, 40.95], [-0.6, 3.68, 40.34], [0.89, 1.91, 39.72], [2.35, 6.22, 39.06], [-2.0, 4.35, 38.49], [-3.41, 2.48, 37.92], [0.88, 6.79, 37.26], [-0.59, 5.02, 36.65], [0.88, 3.13, 36.03], [-0.6, 1.24, 35.42], [-1.91, 5.65, 34.73], [-3.33, 3.79, 34.22], [-1.94, 1.95, 33.55], [-0.52, 6.22, 32.86], [1.05, 4.44, 32.27], [-0.47, 2.6, 31.75], [3.32, 6.5, 31.74], [2.22, 5.05, 30.2], [-2.14, 3.01, 30.17], [-6.03, 7.65, 53.75], [6.24, 5.85, 52.65], [5.15, 3.79, 52.81], [-1.98, 8.17, 52.12], [8.21, 6.24, 51.43], [3.78, 4.23, 50.8], [2.25, 2.42, 50.17], [6.69, 6.76, 49.63], [5.24, 4.98, 48.91], [-2.0, 9.23, 48.33], [-3.41, 7.36, 47.76], [3.76, 5.56, 47.1], [-0.59, 9.9, 46.49], [-4.88, 8.01, 45.87], [5.16, 6.12, 45.26], [-2.0, 10.46, 44.64], [-3.41, 8.66, 43.98], [3.76, 6.79, 43.41], [-0.53, 11.03, 42.84], [3.76, 3.12, 42.18], [-6.36, 7.46, 41.57], [6.65, 5.57, 40.95], [5.16, 3.68, 40.34], [-2.0, 8.02, 39.72], [8.11, 6.22, 39.06], [3.76, 4.35, 38.49], [2.35, 2.48, 37.92], [6.64, 6.79, 37.26], [5.17, 5.02, 36.65], [-2.0, 9.24, 36.03], [-3.48, 7.35, 35.42], [3.84, 5.65, 34.7], [2.35, 3.83, 34.18], [-4.9, 8.07, 33.61], [5.38, 6.11, 32.93], [-1.95, 10.35, 32.2], [-3.67, 8.74, 31.68], [-7.75, 6.73, 31.17], [-0.37, 10.9, 30.49], [3.06, 2.87, 30.29]], "relaxed_positions_A": [[-4.32, 6.59, 7.46], [-2.15, 7.8, 6.73], [-2.16, 9.18, 8.95], [4.32, 4.6, 9.12], [-4.32, 6.15, 11.28], [-2.16, 7.68, 11.19], [-2.16, 9.17, 13.38], [4.32, 4.58, 13.38], [-4.32, 6.11, 15.54], [-2.16, 7.64, 15.54], [-2.16, 9.17, 17.7], [4.32, 4.58, 17.7], [-4.32, 6.11, 19.86], [-2.16, 7.64, 19.86], [-2.16, 9.17, 22.02], [4.32, 4.58, 22.02], [-4.29, 6.26, 24.06], [-2.1, 7.69, 24.24], [-2.12, 9.13, 26.5], [4.28, 4.47, 26.46], [-4.24, 6.08, 28.41], [-2.0, 7.61, 28.68], [0.0, 0.48, 7.46], [2.17, 1.69, 6.73], [2.17, 3.07, 8.95], [0.0, 4.6, 9.12], [0.01, 0.04, 11.28], [2.16, 1.57, 11.19], [2.16, 3.06, 13.38], [0.0, 4.58, 13.38], [0.0, 0.0, 15.54], [-6.48, 7.64, 15.54], [2.16, 3.06, 17.7], [0.0, 4.58, 17.7], [0.0, 0.0, 19.86], [2.16, 1.53, 19.86], [2.16, 3.06, 22.02], [0.0, 4.58, 22.02], [-0.04, 0.15, 24.05], [2.15, 1.61, 24.25], [2.12, 2.92, 26.59], [0.02, 4.51, 26.43], [8.35, 6.08, 28.22], [-6.53, 7.42, 28.77], [0.0, 6.59, 7.46], [2.17, 7.8, 6.73], [2.17, 9.18, 8.95], [0.0, 10.71, 9.12], [0.01, 6.15, 11.28], [2.16, 7.68, 11.19], [2.16, 9.17, 13.38], [0.0, 10.69, 13.38], [0.0, 6.11, 15.54], [2.16, 7.64, 15.54], [2.16, 9.17, 17.7], [0.0, 10.69, 17.7], [0.0, 6.11, 19.86], [2.16, 7.64, 19.86], [2.16, 9.17, 22.02], [0.0, 10.69, 22.02], [-0.01, 6.04, 24.25], [2.17, 7.54, 24.1], [2.17, 9.37, 25.97], [-0.07, 10.74, 26.11], [0.27, 6.3, 28.37], [2.15, 8.12, 28.23], [4.33, 6.59, 7.46], [-2.15, 1.69, 6.73], [-2.16, 3.07, 8.95], [-4.32, 4.6, 9.12], [4.33, 6.15, 11.28], [-2.16, 1.57, 11.19], [-2.16, 3.06, 13.38], [-4.32, 4.58, 13.38], [4.32, 6.11, 15.54], [6.48, 7.64, 15.54], [-2.16, 3.06, 17.7], [-4.32, 4.58, 17.7], [4.32, 6.11, 19.86], [-2.16, 1.53, 19.86], [-2.16, 3.06, 22.02], [-4.32, 4.58, 22.02], [4.33, 6.0, 24.27], [6.4, 7.66, 24.18], [-2.25, 3.11, 26.33], [-4.31, 4.73, 26.18], [4.02, 6.27, 28.39], [6.27, 7.63, 28.4], [-0.26, 7.66, 53.77], [-5.27, 5.87, 52.66], [2.28, 9.92, 52.82], [3.79, 8.18, 52.13], [-3.3, 6.25, 51.44], [0.91, 10.35, 50.81], [-0.62, 8.55, 50.18], [-4.83, 6.77, 49.65], [-6.27, 4.99, 48.92], [3.77, 9.24, 48.34], [2.36, 7.37, 47.77], [-7.75, 5.57, 47.12], [-3.46, 3.8, 46.5], [0.89, 8.02, 45.88], [-6.35, 6.13, 45.27], [-4.87, 4.36, 44.65], [2.36, 8.67, 43.99], [0.89, 0.69, 43.42], [-3.4, 4.93, 42.85], [0.89, 9.24, 42.2], [-0.58, 7.47, 41.58], [-4.87, 5.58, 40.96], [2.29, 9.8, 40.35], [3.78, 8.03, 39.73], [-3.4, 6.23, 39.07], [0.89, 10.47, 38.5], [-0.52, 8.6, 37.93], [-4.87, 6.8, 37.28], [-6.35, 5.03, 36.66], [3.77, 9.25, 36.04], [2.29, 7.36, 35.43], [-7.75, 5.59, 34.8], [-0.58, 9.93, 34.14], [0.82, 8.06, 33.65], [-6.23, 6.17, 33.04], [-4.81, 4.35, 32.47], [2.35, 8.67, 31.94], [-2.26, 6.79, 31.15], [-3.49, 4.81, 30.57], [1.19, 9.27, 29.99], [5.5, 7.66, 53.77], [0.49, 5.87, 52.66], [-0.6, 3.8, 52.82], [0.91, 2.07, 52.13], [2.46, 6.25, 51.44], [-1.97, 4.24, 50.81], [5.14, 8.55, 50.18], [0.94, 6.77, 49.65], [-0.51, 4.99, 48.92], [0.89, 3.13, 48.34], [-0.52, 1.26, 47.77], [-1.99, 5.57, 47.12], [2.3, 3.8, 46.5], [-1.99, 1.91, 45.88], [-0.59, 6.13, 45.27], [0.9, 4.36, 44.65], [-0.52, 2.56, 43.99], [-1.99, 6.8, 43.42], [2.36, 4.93, 42.85], [-1.99, 3.13, 42.2], [5.18, 7.47, 41.58], [0.89, 5.58, 40.96], [-0.59, 3.69, 40.35], [0.9, 1.92, 39.73], [2.36, 6.23, 39.07], [-1.99, 4.36, 38.5], [-3.4, 2.49, 37.93], [0.89, 6.8, 37.28], [-0.58, 5.03, 36.66], [0.89, 3.14, 36.04], [-0.59, 1.25, 35.43], [-1.91, 5.65, 34.74], [-3.34, 3.8, 34.23], [-1.95, 1.96, 33.57], [-0.52, 6.21, 32.87], [1.02, 4.43, 32.28], [-0.47, 2.58, 31.75], [3.31, 6.49, 31.76], [2.21, 5.04, 30.21], [-2.13, 3.0, 30.17], [-6.02, 7.66, 53.77], [6.25, 5.87, 52.66], [5.16, 3.8, 52.82], [-1.97, 8.18, 52.13], [8.22, 6.25, 51.44], [3.79, 4.24, 50.81], [2.26, 2.44, 50.18], [6.7, 6.77, 49.65], [5.25, 4.99, 48.92], [-1.99, 9.24, 48.34], [-3.4, 7.37, 47.77], [3.77, 5.57, 47.12], [-0.58, 9.91, 46.5], [-4.87, 8.02, 45.88], [5.17, 6.13, 45.27], [-1.99, 10.47, 44.65], [-3.4, 8.67, 43.99], [3.77, 6.8, 43.42], [-0.52, 11.04, 42.85], [3.77, 3.13, 42.2], [-6.35, 7.47, 41.58], [6.66, 5.58, 40.96], [5.17, 3.69, 40.35], [-1.99, 8.03, 39.73], [8.12, 6.23, 39.07], [3.77, 4.36, 38.5], [2.36, 2.49, 37.93], [6.65, 6.8, 37.28], [5.18, 5.03, 36.66], [-1.99, 9.25, 36.04], [-3.47, 7.36, 35.43], [3.84, 5.65, 34.73], [2.35, 3.84, 34.18], [-4.89, 8.07, 33.63], [5.38, 6.11, 32.94], [-1.95, 10.35, 32.2], [-3.66, 8.73, 31.68], [-7.76, 6.7, 31.21], [-0.37, 10.9, 30.49], [3.05, 2.86, 30.29]], "largest_force_eV_per_A": 0.026}, "notes_on_the_results": {"warnings": ["In r²SCAN's narrower gaps the two crystals' bands overlap, so charge that passes between them may make the offsets too small."]}, "run_times": ["structure search with the learned potential PET-MAD and D3 (208 atoms): 486 s on 16 vCPUs (AMD EPYC).", "r²SCAN+rVV10 potentials and edges of a bulk crystal in our DFT code, 2 runs (2 to 8 atoms): 6 to 9 s each on 16 vCPUs (Intel Xeon).", "HSE06 band edges of a bulk crystal in our DFT code, 2 runs (2 to 8 atoms): 11 to 12 s each on 16 vCPUs (AMD EPYC, Intel Xeon).", "r²SCAN+rVV10 relaxation of a slab in our DFT code, 5 runs (88 to 208 atoms): 154 to 1,236 s each on 16 vCPUs (Intel Xeon).", "r²SCAN+rVV10 single point of a slab in our DFT code, 5 runs (88 to 208 atoms): 114 to 479 s each on 16 vCPUs (AMD EPYC, Intel Xeon)."]}